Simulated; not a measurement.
{"material": "I4/mmm Ba₂ZrS₄(001) on R-3m SrZrN₂(10-14)", "family": "junctions of semiconductors and insulators", "design": {"substrate": "SrZrN2", "film": "Ba2ZrS4", "fit": 1}, "method": "One abrupt interface between two stoichiometric slabs in vacuum, at 0 K, with the film strained to the substrate. Indices are on the axes of each space group's standard setting. Each crystal was relaxed beforehand in r²SCAN+rVV10 in VASP. The learned potential PET-MAD ranked its faces and endings, and with D3 chose the arrangement, and but for magnetic metals and some other magnets set the film's thinning and inner displacements and each slab's far face, which DFT holds as they are. r²SCAN+rVV10 in our DFT code (PAW, 480 eV, dipole correction) relaxed up to 6 Å on each side of the interface, and the same atoms of each slab alone, for up to three pairs of endings. The values are those of the pair with the highest work of separation less the cost of its two cuts, which is the potential's less what the bare slabs gain in DFT. Band edges are those of the unstrained bulk crystals in HSE06, plus any spin–orbit shift from r²SCAN in VASP, lined up by the atoms' potentials in each slab's middle, and followed to the interface along any field there.", "check_against_measurements": {"summary": "The valence offsets were compared with published measurements on 103 pairs, whatever face was measured, and the conduction offsets on 40, many of them derived from measured gaps. They were 0.91 and 0.93 eV off (root mean square). Half of the valence offsets were within 0.38 eV, but 19 missed by over 1 eV, and the worst by 3.9 eV. Sorted afterwards, those with a face that is said to be made neutral by a partly filled plane, or with a warning of a field, did no better than predicting no change, and those with a gap of over 6 eV were about 1.2 eV off. The work and the dipole are unchecked. About a fifth of the library was added after this comparison: most of its magnets, ordered alloys and semimetals, every crystal of over 24 atoms, and those with Pr, Nd or a noble gas.", "properties": {"valence offset": {"bar": "missed, with a mean error in a change of 0.92 eV, against a bar of 0.35 and 1.76 for predicting no change", "least_change_taken_as_resolved": "0.95 eV"}, "conduction offset": {"bar": "missed, with a mean error in a change of 0.70 eV, against a bar of 0.35 and 1.42 for predicting no change", "least_change_taken_as_resolved": "0.95 eV"}}}, "known_limit": "Our DFT code often warns that a k-mesh, which is shifted off Γ, lacks the crystal's symmetry. For 107 bulk crystals with that warning, the HSE06 gaps were within 0.1 eV of VASP's. Its effect on the slabs is untested.", "warnings": ["Nothing tests how far the two crystals would react in time, or whether this interface could be grown. Other faces, endings or oxygen contents can give very different values."], "caution": "Some of these results are doubtful; see the notes after them.", "substrate": {"formula": "SrZrN2", "space_group": "R-3m", "lattice_lengths_A": [3.37, 3.37, 17.731], "face": "(10-14)", "cells_in_the_ending": 1, "outer_planes_before_relaxing": "SrZrN, N at 0.3 Å, SrZrN at 2.5 Å, N at 2.8 Å", "on_the_relaxed_bare_face": "each element's outermost atom lies at a depth of 0.0 Å for Sr, 0.2 Å for N and 0.4 Å for Zr", "hse06_gap_eV": 1.15, "r2scan_rvv10_gap_without_spin_orbit_coupling_eV": 0.6, "spin_orbit_coupling_included": true, "bare_ionisation_energy_eV": 3.5, "bare_electron_affinity_eV": 2.35}, "film": {"formula": "Ba2ZrS4", "space_group": "I4/mmm", "lattice_lengths_A": [4.958, 4.958, 15.764], "face": "(001)", "cells_in_the_ending": 1, "outer_planes_before_relaxing": "S, Ba at 0.3 Å, ZrS₂ at 2.6 Å", "on_the_relaxed_bare_face": "each element's outermost atom lies at a depth of 0.0 Å for S, 0.4 Å for Ba and 2.6 Å for Zr", "note": "The lattice lengths are the unstrained crystal's, and the bare levels the strained film's.", "hse06_gap_eV": 1.36, "r2scan_rvv10_gap_without_spin_orbit_coupling_eV": 0.9, "spin_orbit_coupling_included": true, "bare_ionisation_energy_eV": 4.74, "bare_electron_affinity_eV": 3.38}, "fit": "2 cells of Ba₂ZrS₄(001) on 2 of SrZrN₂(10-14), with [110] along [1-210], in 47.7 Å² and 122 atoms; the film is strained by +0.9% and −3.9% in the plane and +1.0% along its normal", "values": {"valence_offset_eV": -0.95, "conduction_offset_eV": -0.73, "work_of_separation_J_per_m2": 0.61, "shortest_distance_across_A": 2.91, "interface_dipole_eV": 0.3, "alignment": "staggered (type II), with the lower conduction edge in Ba₂ZrS₄ and the higher valence edge in SrZrN₂"}, "standard_errors": {"valence_offset_eV": 0.2, "conduction_offset_eV": 0.2, "interface_dipole_eV": 0.2}, "definitions": {"valence_offset_eV": "The film's valence edge less the substrate's.", "conduction_offset_eV": "The film's conduction edge less the substrate's.", "work_of_separation_J_per_m2": "The energy to part the interface into two relaxed slabs, with the film still strained.", "shortest_distance_across_A": "The shortest distance between an atom of the substrate and one of the film.", "interface_dipole_eV": "How far joining raises the film's levels against the substrate's, from where a common vacuum level puts them.", "standard_errors": "Rough allowances for tied endings, a field in a slab, charge in r²SCAN's bands or a semimetal's gap on the k-mesh. They aren't statistical, and leave out the method's own error."}, "search": ["the learned potential PET-MAD, with D3's dispersion, relaxed 32 placings, and has a work of separation of 0.74 J/m² for this one", "SrZrN₂ ends, before relaxing and in one cell of its face, in SrZrN, N at 0.3 Å, SrZrN at 2.5 Å, N at 2.8 Å", "Ba₂ZrS₄ ends, before relaxing and in one cell of its face, in S, Ba at 0.3 Å, ZrS₂ at 2.6 Å"], "other_endings": [], "bonding": "shortest distance across 2.91 Å (Ba–N, the film's atom first); contacts within 1.17 times their covalent radii and 0.7 Å of both atoms' shortest: Ba–N 4.2 per nm² at 2.91–3.30 Å, S–Sr 8.4 per nm² at 3.33–3.46 Å, Ba–Sr 4.2 per nm² at 3.91 Å", "structure": {"cell_A": [[6.739, 0.0, 0.0], [0.0, 7.076, 0.0], [0.0, 0.0, 60.48]], "symbols": "N Sr Zr N N Sr Zr N N Sr Zr N N Sr Zr N N Sr Zr N N Sr Zr N N Sr Zr N N Sr Zr N N Sr Zr N N Sr Zr N N Sr Zr N N Sr Zr N N Sr Zr N N Sr Zr N N Sr Zr N N Sr Zr N N Sr Zr N N Sr Zr N N Sr Zr N N Sr Zr N S Ba Zr S S Ba S S Ba Zr S S Ba S S Ba Zr S S Ba S S Ba Zr S S Ba S S Ba Zr S S Ba S S Ba Zr S S Ba S", "substrate_atoms": 80, "positions_from_the_learned_potential_A": [[3.36, 1.75, 7.39], [1.68, 6.74, 7.17], [1.69, 3.19, 7.6], [3.36, 4.77, 7.61], [1.68, 3.31, 9.68], [3.37, 1.27, 9.84], [3.37, 4.92, 9.8], [1.68, 6.38, 9.97], [3.37, 4.93, 12.1], [1.68, 2.92, 12.26], [1.68, 6.46, 12.26], [3.37, 0.91, 12.42], [1.68, 6.54, 14.53], [3.37, 4.52, 14.7], [3.37, 0.99, 14.7], [1.68, 2.51, 14.86], [3.37, 1.07, 16.97], [1.68, 6.13, 17.13], [1.68, 2.59, 17.13], [3.37, 4.11, 17.29], [1.68, 2.67, 19.41], [3.37, 0.66, 19.57], [3.37, 4.2, 19.57], [1.68, 5.72, 19.73], [3.37, 4.28, 21.85], [1.68, 2.26, 22.01], [1.68, 5.8, 22.01], [3.37, 0.25, 22.17], [1.68, 5.88, 24.28], [3.37, 3.87, 24.44], [3.37, 0.33, 24.44], [1.68, 1.85, 24.61], [3.35, 0.41, 26.7], [1.69, 5.5, 26.86], [1.68, 1.84, 26.88], [3.37, 3.47, 27.02], [1.68, 2.01, 29.21], [0.01, 0.05, 29.71], [0.02, 3.57, 29.11], [1.69, 4.96, 29.2], [6.73, 1.75, 7.39], [5.05, 6.74, 7.17], [5.06, 3.19, 7.6], [6.73, 4.77, 7.61], [5.05, 3.31, 9.68], [0.0, 1.27, 9.84], [6.74, 4.92, 9.8], [5.05, 6.38, 9.97], [6.74, 4.93, 12.1], [5.05, 2.92, 12.26], [5.05, 6.46, 12.26], [6.74, 0.91, 12.42], [5.05, 6.54, 14.53], [6.74, 4.52, 14.7], [6.74, 0.99, 14.7], [5.05, 2.51, 14.86], [6.74, 1.07, 16.97], [5.05, 6.13, 17.13], [5.05, 2.59, 17.13], [6.74, 4.11, 17.29], [5.05, 2.67, 19.41], [6.74, 0.66, 19.57], [6.74, 4.2, 19.57], [5.05, 5.72, 19.73], [6.74, 4.28, 21.85], [5.05, 2.26, 22.01], [5.05, 5.8, 22.01], [6.74, 0.25, 22.17], [5.05, 5.88, 24.28], [6.74, 3.87, 24.44], [6.74, 0.33, 24.44], [5.05, 1.85, 24.61], [0.03, 0.41, 26.7], [5.06, 5.55, 26.95], [5.05, 1.88, 26.92], [0.01, 3.47, 27.02], [5.05, 2.02, 28.99], [3.36, 0.06, 29.71], [3.36, 3.57, 29.11], [5.05, 5.02, 29.52], [1.67, 5.51, 53.31], [1.67, 1.98, 52.89], [1.67, 5.52, 50.75], [3.35, 0.21, 50.72], [6.72, 0.21, 50.71], [1.67, 1.98, 48.45], [1.67, 5.52, 48.12], [1.66, 1.98, 45.36], [1.67, 5.52, 45.04], [1.67, 1.98, 42.76], [6.72, 0.21, 42.76], [3.35, 0.21, 42.76], [1.67, 5.52, 40.48], [1.67, 1.98, 40.16], [1.66, 5.52, 37.4], [1.67, 1.98, 37.07], [1.67, 5.55, 34.83], [6.74, 3.73, 34.68], [3.36, 3.75, 34.68], [1.68, 1.97, 32.7], [1.68, 5.92, 32.21], [5.04, 1.97, 53.31], [5.04, 5.52, 52.89], [5.04, 1.98, 50.75], [6.72, 3.75, 50.72], [3.35, 3.74, 50.71], [5.04, 5.52, 48.45], [5.04, 1.98, 48.12], [5.03, 5.52, 45.36], [5.04, 1.98, 45.04], [5.04, 5.52, 42.76], [3.35, 3.75, 42.76], [6.72, 3.75, 42.76], [5.04, 1.98, 40.48], [5.04, 5.52, 40.16], [5.03, 1.98, 37.4], [5.04, 5.52, 37.07], [5.04, 1.94, 34.84], [3.34, 0.22, 34.9], [6.7, 0.19, 34.89], [5.04, 5.42, 32.63], [5.04, 1.62, 32.15]], "relaxed_positions_A": [[3.36, 1.75, 7.39], [1.68, 6.74, 7.17], [1.69, 3.19, 7.6], [3.36, 4.77, 7.61], [1.68, 3.31, 9.68], [3.37, 1.27, 9.84], [3.37, 4.92, 9.8], [1.68, 6.38, 9.97], [3.37, 4.93, 12.1], [1.68, 2.92, 12.26], [1.68, 6.46, 12.26], [3.37, 0.91, 12.42], [1.68, 6.54, 14.53], [3.37, 4.52, 14.7], [3.37, 0.99, 14.7], [1.68, 2.51, 14.86], [3.37, 1.07, 16.97], [1.68, 6.13, 17.13], [1.68, 2.59, 17.13], [3.37, 4.11, 17.29], [1.68, 2.67, 19.41], [3.37, 0.66, 19.57], [3.37, 4.2, 19.57], [1.68, 5.72, 19.73], [3.37, 4.28, 21.85], [1.68, 2.26, 22.01], [1.68, 5.8, 22.01], [3.37, 0.25, 22.17], [1.68, 5.88, 24.28], [3.37, 3.87, 24.44], [3.37, 0.33, 24.44], [1.68, 1.85, 24.61], [3.34, 0.42, 26.73], [1.69, 5.51, 26.86], [1.68, 1.85, 26.83], [3.37, 3.47, 27.03], [1.68, 2.05, 29.34], [0.01, 0.08, 29.65], [0.03, 3.57, 29.12], [1.69, 4.98, 29.2], [6.73, 1.75, 7.39], [5.05, 6.74, 7.17], [5.06, 3.19, 7.6], [6.73, 4.77, 7.61], [5.05, 3.31, 9.68], [0.0, 1.27, 9.84], [6.74, 4.92, 9.8], [5.05, 6.38, 9.97], [6.74, 4.93, 12.1], [5.05, 2.92, 12.26], [5.05, 6.46, 12.26], [6.74, 0.91, 12.42], [5.05, 6.54, 14.53], [6.74, 4.52, 14.7], [6.74, 0.99, 14.7], [5.05, 2.51, 14.86], [6.74, 1.07, 16.97], [5.05, 6.13, 17.13], [5.05, 2.59, 17.13], [6.74, 4.11, 17.29], [5.05, 2.67, 19.41], [6.74, 0.66, 19.57], [6.74, 4.2, 19.57], [5.05, 5.72, 19.73], [6.74, 4.28, 21.85], [5.05, 2.26, 22.01], [5.05, 5.8, 22.01], [6.74, 0.25, 22.17], [5.05, 5.88, 24.28], [6.74, 3.87, 24.44], [6.74, 0.33, 24.44], [5.05, 1.85, 24.61], [0.03, 0.42, 26.73], [5.05, 5.56, 26.95], [5.05, 1.9, 26.93], [0.0, 3.47, 27.03], [5.06, 2.02, 29.0], [3.36, 0.08, 29.66], [3.34, 3.57, 29.12], [5.05, 5.01, 29.6], [1.66, 5.51, 53.34], [1.67, 1.98, 52.93], [1.67, 5.52, 50.78], [3.35, 0.21, 50.75], [6.71, 0.21, 50.75], [1.67, 1.98, 48.48], [1.66, 5.52, 48.16], [1.66, 1.98, 45.39], [1.67, 5.52, 45.07], [1.66, 1.98, 42.79], [6.72, 0.21, 42.79], [3.35, 0.21, 42.79], [1.67, 5.52, 40.52], [1.66, 1.98, 40.19], [1.66, 5.52, 37.43], [1.67, 1.98, 37.11], [1.67, 5.54, 34.81], [6.75, 3.71, 34.71], [3.37, 3.76, 34.71], [1.68, 1.98, 32.63], [1.68, 5.9, 32.25], [5.03, 1.97, 53.34], [5.04, 5.52, 52.93], [5.04, 1.98, 50.78], [6.72, 3.75, 50.75], [3.34, 3.74, 50.75], [5.03, 5.52, 48.48], [5.03, 1.98, 48.16], [5.03, 5.52, 45.39], [5.04, 1.98, 45.07], [5.03, 5.52, 42.79], [3.35, 3.75, 42.79], [6.72, 3.75, 42.79], [5.03, 1.98, 40.52], [5.03, 5.52, 40.19], [5.03, 1.98, 37.43], [5.04, 5.52, 37.11], [5.04, 1.93, 34.83], [3.33, 0.23, 34.94], [6.69, 0.17, 34.93], [5.05, 5.33, 32.5], [5.04, 1.66, 32.21]], "largest_force_eV_per_A": 0.024}, "notes_on_the_results": {"warnings": ["In r²SCAN's narrower gaps the two crystals' bands overlap, so charge that passes between them may make the offsets too small."]}, "run_times": ["structure search with the learned potential PET-MAD and D3 (122 atoms): 238 s on 16 vCPUs (AMD EPYC).", "r²SCAN+rVV10 potentials and edges of a bulk crystal in our DFT code, 2 runs (4 to 7 atoms): 5 to 7 s each on 16 vCPUs (AMD EPYC).", "HSE06 band edges of a bulk crystal in our DFT code, 2 runs (4 to 7 atoms): 10 to 13 s each on 16 vCPUs (AMD EPYC).", "r²SCAN+rVV10 relaxation of a slab in our DFT code, 3 runs (42 to 122 atoms): 84 to 408 s each on 16 vCPUs (AMD EPYC, Intel Xeon).", "r²SCAN+rVV10 single point of a slab in our DFT code, 3 runs (42 to 122 atoms): 40 to 203 s each on 16 vCPUs (AMD EPYC)."]}